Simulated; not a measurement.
{"material": "I-42m Cu₂ZnSiTe₄(110) on R3m MoS₂(0001)", "family": "junctions of semiconductors and insulators", "design": {"substrate": "MoS2 R3m", "film": "Cu2ZnSiTe4", "fit": 1}, "method": "One abrupt interface between two stoichiometric slabs in vacuum, at 0 K, with the film strained to the substrate. Indices are on the axes of each space group's standard setting. Each crystal was relaxed beforehand in r²SCAN+rVV10 in VASP. The learned potential PET-MAD ranked its faces and endings, and with D3 chose the arrangement, and but for magnetic metals and some other magnets set the film's thinning and inner displacements and each slab's far face, which DFT holds as they are. r²SCAN+rVV10 in our DFT code (PAW, 480 eV, dipole correction) relaxed up to 6 Å on each side of the interface, and the same atoms of each slab alone, for up to three pairs of endings. The values are those of the pair with the highest work of separation less the cost of its two cuts, which is the potential's less what the bare slabs gain in DFT. Band edges are those of the unstrained bulk crystals in HSE06, plus any spin–orbit shift from r²SCAN in VASP, lined up by the atoms' potentials in each slab's middle, and followed to the interface along any field there.", "check_against_measurements": {"summary": "The valence offsets were compared with published measurements on 103 pairs, whatever face was measured, and the conduction offsets on 40, many of them derived from measured gaps. They were 0.91 and 0.93 eV off (root mean square). Half of the valence offsets were within 0.38 eV, but 19 missed by over 1 eV, and the worst by 3.9 eV. Sorted afterwards, those with a face that is said to be made neutral by a partly filled plane, or with a warning of a field, did no better than predicting no change, and those with a gap of over 6 eV were about 1.2 eV off. The work and the dipole are unchecked. About a fifth of the library was added after this comparison: most of its magnets, ordered alloys and semimetals, every crystal of over 24 atoms, and those with Pr, Nd or a noble gas.", "properties": {"valence offset": {"bar": "missed, with a mean error in a change of 0.92 eV, against a bar of 0.35 and 1.76 for predicting no change", "least_change_taken_as_resolved": "0.95 eV"}, "conduction offset": {"bar": "missed, with a mean error in a change of 0.70 eV, against a bar of 0.35 and 1.42 for predicting no change", "least_change_taken_as_resolved": "0.95 eV"}}}, "known_limit": "Our DFT code often warns that a k-mesh, which is shifted off Γ, lacks the crystal's symmetry. For 107 bulk crystals with that warning, the HSE06 gaps were within 0.1 eV of VASP's. Its effect on the slabs is untested.", "warnings": ["Nothing tests how far the two crystals would react in time, or whether this interface could be grown. Other faces, endings or oxygen contents can give very different values."], "caution": "Some of these results are doubtful; see the notes after them.", "substrate": {"formula": "MoS2", "space_group": "R3m", "lattice_lengths_A": [3.178, 3.178, 18.608], "face": "(0001)", "cells_in_the_ending": 1, "outer_planes_before_relaxing": "S, Mo at 1.6 Å", "on_the_relaxed_bare_face": "each element's outermost atom lies at a depth of 0.0 Å for S and 1.6 Å for Mo", "hse06_gap_eV": 1.41, "r2scan_rvv10_gap_without_spin_orbit_coupling_eV": 1.02, "spin_orbit_coupling_included": true, "bare_ionisation_energy_eV": 5.74, "bare_electron_affinity_eV": 4.33}, "film": {"formula": "Cu2ZnSiTe4", "space_group": "I-42m", "lattice_lengths_A": [5.952, 5.952, 11.845], "face": "(110)", "cells_in_the_ending": 1, "outer_planes_before_relaxing": "CuTe, ZnSiTe₂ at 2.1 Å (the cut goes through a plane of Cu₂Te₂, and leaves it partly filled, with CuTe)", "on_the_relaxed_bare_face": "each element's outermost atom lies at a depth of 0.0 Å for Te, 0.8 Å for Cu, 2.2 Å for Si and 3.0 Å for Zn", "note": "The lattice lengths are the unstrained crystal's, and the bare levels the strained film's.", "hse06_gap_eV": 0.88, "r2scan_rvv10_gap_without_spin_orbit_coupling_eV": 0.5, "spin_orbit_coupling_included": true, "bare_ionisation_energy_eV": 5.14, "bare_electron_affinity_eV": 4.27}, "fit": "2 cells of Cu₂ZnSiTe₄(110) on 11 of MoS₂(0001), with [1-10] along [41-50], in 96.2 Å² and 228 atoms; the film is strained by +1.3% and −4.8% in the plane and +1.9% along its normal", "values": {"valence_offset_eV": 0.73, "conduction_offset_eV": 0.2, "work_of_separation_J_per_m2": 0.3, "shortest_distance_across_A": 2.24, "interface_dipole_eV": 0.14, "alignment": "staggered (type II), with the lower conduction edge in MoS₂ and the higher valence edge in Cu₂ZnSiTe₄"}, "standard_errors": {}, "definitions": {"valence_offset_eV": "The film's valence edge less the substrate's.", "conduction_offset_eV": "The film's conduction edge less the substrate's.", "work_of_separation_J_per_m2": "The energy to part the interface into two relaxed slabs, with the film still strained.", "shortest_distance_across_A": "The shortest distance between an atom of the substrate and one of the film.", "interface_dipole_eV": "How far joining raises the film's levels against the substrate's, from where a common vacuum level puts them."}, "search": ["the learned potential PET-MAD, with D3's dispersion, relaxed 32 placings, and has a work of separation of 0.32 J/m² for this one", "MoS₂ ends, before relaxing and in one cell of its face, in S, Mo at 1.6 Å", "Cu₂ZnSiTe₄ ends, before relaxing and in one cell of its face, in CuTe, ZnSiTe₂ at 2.1 Å (the cut goes through a plane of Cu₂Te₂, and leaves it partly filled, with CuTe)"], "other_endings": [], "bonding": "shortest distance across 2.24 Å (Cu–S, the film's atom first); contacts within 1.17 times their covalent radii and 0.7 Å of both atoms' shortest: Cu–S 2.1 per nm² at 2.24–2.25 Å", "structure": {"cell_A": [[-1.589, 8.256, 0.0], [-11.121, -2.752, 0.0], [0.0, 0.0, 64.0]], "symbols": "S Mo S S Mo S S Mo S S Mo S S Mo S S Mo S S Mo S S Mo S S Mo S S Mo S S Mo S S Mo S S Mo S S Mo S S Mo S S Mo S S Mo S S Mo S S Mo S S Mo S S Mo S S Mo S S Mo S S Mo S S Mo S S Mo S S Mo S S Mo S S Mo S S Mo S S Mo S S Mo S S Mo S S Mo S S Mo S S Mo S S Mo S S Mo S S Mo S S Mo S S Mo S S Mo S S Mo S S Mo S Cu Te Zn Si Te Te Te Cu Cu Te Zn Si Te Te Te Cu Cu Te Zn Si Te Te Te Cu Cu Te Zn Si Te Te Te Cu Cu Te Zn Si Te Te Te Cu Cu Te Zn Si Te Te Te Cu Cu Te Zn Si Te Te Te Cu Cu Te Zn Si Te Te Te Cu Cu Te Zn Si Te Te Te Cu Cu Te Zn Si Te Te Te Cu Cu Te Zn Si Te Te Te Cu Cu Te Zn Si Te Te Te Cu", "substrate_atoms": 132, "positions_from_the_learned_potential_A": [[-7.95, 0.93, 7.07], [-7.95, 2.76, 8.62], [-7.95, 0.93, 10.18], [-9.53, -0.0, 13.21], [-9.53, 1.83, 14.77], [-9.53, 0.0, 16.32], [-9.53, 1.83, 19.42], [-7.94, 0.92, 20.97], [-9.53, 1.83, 22.53], [-7.92, 0.91, 25.55], [-7.93, 2.75, 27.1], [-7.94, 0.93, 28.64], [-9.53, 3.68, 7.07], [-9.54, 5.51, 8.62], [-9.53, 3.68, 10.18], [-11.12, 2.75, 13.21], [-11.12, 4.59, 14.77], [-11.12, 2.75, 16.32], [-11.12, 4.59, 19.42], [-9.53, 3.67, 20.97], [-11.12, 4.59, 22.53], [-9.52, 3.66, 25.54], [-9.54, 5.48, 27.1], [-9.54, 3.65, 28.66], [-4.77, 0.93, 7.07], [-4.77, 2.76, 8.62], [-4.77, 0.93, 10.18], [-6.36, 0.0, 13.21], [-6.36, 1.83, 14.77], [-6.36, 0.0, 16.32], [-6.36, 1.83, 19.42], [-4.77, 0.92, 20.97], [-6.36, 1.83, 22.53], [-4.77, 0.92, 25.55], [-4.77, 2.74, 27.12], [-4.75, 0.9, 28.66], [-6.36, 3.68, 7.07], [-6.36, 5.51, 8.62], [-6.36, 3.68, 10.18], [-7.94, 2.75, 13.21], [-7.94, 4.59, 14.77], [-7.94, 2.75, 16.32], [-7.94, 4.59, 19.42], [-6.36, 3.67, 20.97], [-7.94, 4.59, 22.53], [-6.34, 3.67, 25.56], [-6.35, 5.49, 27.13], [-6.35, 3.66, 28.67], [-7.95, 6.43, 7.07], [-6.36, 0.01, 8.62], [-7.95, 6.43, 10.18], [-9.53, 5.5, 13.21], [-7.94, -0.92, 14.77], [-9.53, 5.5, 16.32], [-7.94, -0.92, 19.42], [-7.94, 6.42, 20.97], [-7.94, -0.92, 22.53], [-7.93, 6.41, 25.58], [-6.35, -0.0, 27.12], [-7.98, 6.43, 28.71], [-1.59, 0.93, 7.07], [-1.59, 2.76, 8.62], [-1.59, 0.93, 10.18], [-3.18, 0.0, 13.21], [-3.18, 1.83, 14.77], [-3.18, 0.0, 16.32], [-3.18, 1.83, 19.42], [-1.59, 0.92, 20.97], [-3.18, 1.83, 22.53], [-1.58, 0.9, 25.51], [-1.55, 2.72, 27.08], [-1.57, 0.9, 28.64], [-3.18, 3.68, 7.07], [-3.18, 5.51, 8.62], [-3.18, 3.68, 10.18], [-4.77, 2.75, 13.21], [-4.77, 4.59, 14.77], [-4.77, 2.75, 16.32], [-4.77, 4.59, 19.42], [-3.18, 3.67, 20.97], [-4.77, 4.59, 22.53], [-3.18, 3.65, 25.56], [-3.16, 5.5, 27.1], [-3.12, 3.64, 28.65], [-4.77, 6.43, 7.07], [-3.18, 0.01, 8.62], [-4.77, 6.43, 10.18], [-6.36, 5.5, 13.21], [-4.77, -0.92, 14.77], [-6.36, 5.5, 16.32], [-4.77, -0.92, 19.42], [-4.77, 6.42, 20.97], [-4.77, -0.92, 22.53], [-4.77, 6.41, 25.54], [-3.17, 0.01, 27.07], [-4.74, 6.45, 28.6], [-9.53, -1.83, 7.07], [-9.54, 0.01, 8.62], [-9.53, -1.82, 10.18], [-0.0, 0.0, 13.21], [-11.12, -0.92, 14.77], [-11.12, -2.75, 16.32], [-11.12, -0.92, 19.42], [-9.53, -1.83, 20.97], [-11.12, -0.92, 22.53], [-9.52, -1.85, 25.53], [-9.52, -0.01, 27.09], [-9.55, -1.87, 28.62], [-11.12, 0.93, 7.07], [-11.12, 2.76, 8.62], [-11.12, 0.93, 10.18], [-1.59, 2.75, 13.21], [-1.59, 4.59, 14.77], [-1.59, 2.75, 16.32], [-1.59, 4.59, 19.42], [-11.12, 0.92, 20.97], [-1.59, 4.59, 22.53], [-11.1, 0.91, 25.52], [-11.11, 2.73, 27.09], [-11.11, 0.9, 28.64], [-1.59, 6.43, 7.07], [-0.0, 0.01, 8.62], [-1.59, 6.43, 10.18], [-3.18, 5.5, 13.21], [-3.18, 7.34, 14.77], [-3.18, 5.5, 16.32], [-3.18, 7.34, 19.42], [-1.59, 6.42, 20.97], [-3.18, 7.34, 22.53], [-1.58, 6.4, 25.52], [-1.59, 8.23, 27.07], [-1.57, 6.41, 28.64], [-2.36, -0.22, 56.14], [-4.2, 1.09, 56.93], [-11.29, -0.89, 53.96], [-5.13, 0.41, 54.76], [-2.3, 7.59, 54.44], [-1.63, 3.69, 54.98], [-3.81, 0.81, 52.58], [-2.55, 3.07, 52.67], [-3.7, 7.23, 52.37], [-9.26, -0.67, 52.36], [-5.17, 0.34, 50.33], [-10.73, -1.02, 50.34], [-1.47, 3.4, 50.33], [-2.27, 7.67, 50.33], [-9.32, -0.62, 48.26], [-3.57, 7.22, 48.2], [-2.77, 3.1, 48.18], [-3.75, 0.76, 48.12], [-10.73, -1.04, 46.04], [-5.16, 0.35, 46.05], [-2.27, 7.53, 46.05], [-1.48, 3.55, 46.04], [-3.76, 0.75, 43.97], [-2.78, 3.1, 43.91], [-3.57, 7.23, 43.89], [-9.31, -0.62, 43.83], [-5.17, 0.34, 41.75], [-10.73, -1.02, 41.76], [-1.47, 3.4, 41.76], [-2.27, 7.67, 41.76], [-9.32, -0.62, 39.68], [-3.57, 7.22, 39.62], [-2.77, 3.1, 39.6], [-3.75, 0.76, 39.54], [-10.73, -1.04, 37.47], [-5.16, 0.35, 37.47], [-2.27, 7.53, 37.47], [-1.48, 3.55, 37.47], [-3.71, 0.73, 35.41], [-2.74, 3.11, 35.26], [-3.35, 7.25, 35.14], [-9.33, -0.55, 35.36], [-12.07, 3.08, 33.72], [-10.61, -1.0, 33.22], [-1.52, 3.36, 32.99], [-2.36, 7.8, 32.82], [-9.11, -0.1, 31.48], [-7.18, -1.62, 30.82], [-8.72, 2.53, 56.14], [-10.55, 3.85, 56.93], [-6.52, 4.61, 53.96], [-11.49, 3.16, 54.76], [-7.06, 2.08, 54.44], [-7.98, 6.44, 54.98], [-10.16, 3.56, 52.58], [-8.9, 5.82, 52.67], [-8.47, 1.72, 52.37], [-4.49, 4.83, 52.36], [-11.53, 3.09, 50.33], [-5.96, 4.48, 50.34], [-7.83, 6.16, 50.33], [-7.04, 2.17, 50.33], [-4.55, 4.88, 48.26], [-8.34, 1.72, 48.2], [-9.13, 5.85, 48.18], [-10.11, 3.51, 48.12], [-5.96, 4.46, 46.04], [-11.52, 3.11, 46.05], [-7.04, 2.03, 46.05], [-7.83, 6.3, 46.04], [-10.11, 3.51, 43.97], [-9.13, 5.85, 43.91], [-8.33, 1.72, 43.89], [-4.55, 4.88, 43.83], [-11.53, 3.09, 41.75], [-5.96, 4.48, 41.76], [-7.83, 6.16, 41.76], [-7.04, 2.17, 41.76], [-4.55, 4.88, 39.68], [-8.34, 1.72, 39.62], [-9.13, 5.85, 39.6], [-10.11, 3.51, 39.54], [-5.96, 4.46, 37.47], [-11.52, 3.11, 37.47], [-7.04, 2.03, 37.47], [-7.83, 6.3, 37.47], [-10.1, 3.46, 35.4], [-9.21, 5.86, 35.34], [-8.13, 1.73, 35.15], [-4.49, 4.94, 35.41], [-5.72, 0.33, 33.78], [-5.91, 4.51, 33.38], [-7.92, 6.1, 33.16], [-7.12, 2.29, 32.86], [-4.58, 5.45, 31.55], [-2.89, 3.77, 30.88]], "relaxed_positions_A": [[-7.95, 0.93, 7.07], [-7.95, 2.76, 8.62], [-7.95, 0.93, 10.18], [-9.53, 0.0, 13.21], [-9.53, 1.83, 14.77], [-9.53, 0.0, 16.32], [-9.53, 1.83, 19.42], [-7.94, 0.92, 20.97], [-9.53, 1.83, 22.53], [-7.92, 0.92, 25.58], [-7.94, 2.76, 27.13], [-7.94, 0.93, 28.67], [-9.53, 3.68, 7.07], [-9.54, 5.51, 8.62], [-9.53, 3.68, 10.18], [-11.12, 2.75, 13.21], [-11.12, 4.59, 14.77], [-11.12, 2.75, 16.32], [-11.12, 4.59, 19.42], [-9.53, 3.67, 20.97], [-11.12, 4.59, 22.53], [-9.52, 3.67, 25.57], [-9.54, 5.5, 27.13], [-9.54, 3.66, 28.69], [-4.77, 0.93, 7.07], [-4.77, 2.76, 8.62], [-4.77, 0.93, 10.18], [-6.36, 0.0, 13.21], [-6.36, 1.83, 14.77], [-6.36, 0.0, 16.32], [-6.36, 1.83, 19.42], [-4.77, 0.92, 20.97], [-6.36, 1.83, 22.53], [-4.78, 0.94, 25.58], [-4.76, 2.75, 27.16], [-4.75, 0.91, 28.7], [-6.36, 3.68, 7.07], [-6.36, 5.51, 8.62], [-6.36, 3.68, 10.18], [-7.94, 2.75, 13.21], [-7.94, 4.59, 14.77], [-7.94, 2.75, 16.32], [-7.94, 4.59, 19.42], [-6.36, 3.67, 20.97], [-7.94, 4.59, 22.53], [-6.34, 3.68, 25.6], [-6.35, 5.5, 27.16], [-6.35, 3.67, 28.72], [-7.95, 6.43, 7.07], [-6.36, 0.01, 8.62], [-7.95, 6.43, 10.18], [-9.53, 5.5, 13.21], [-7.94, -0.92, 14.77], [-9.53, 5.5, 16.32], [-7.94, -0.92, 19.42], [-7.94, 6.42, 20.97], [-7.94, -0.92, 22.53], [-7.93, 6.42, 25.61], [-6.35, 0.01, 27.15], [-7.98, 6.43, 28.75], [-1.59, 0.93, 7.07], [-1.59, 2.76, 8.62], [-1.59, 0.93, 10.18], [-3.18, 0.0, 13.21], [-3.18, 1.83, 14.77], [-3.18, 0.0, 16.32], [-3.18, 1.83, 19.42], [-1.59, 0.92, 20.97], [-3.18, 1.83, 22.53], [-1.58, 0.91, 25.54], [-1.56, 2.74, 27.09], [-1.57, 0.91, 28.66], [-3.18, 3.68, 7.07], [-3.18, 5.51, 8.62], [-3.18, 3.68, 10.18], [-4.77, 2.75, 13.21], [-4.77, 4.59, 14.77], [-4.77, 2.75, 16.32], [-4.77, 4.59, 19.42], [-3.18, 3.67, 20.97], [-4.77, 4.59, 22.53], [-3.18, 3.66, 25.58], [-3.16, 5.5, 27.12], [-3.11, 3.65, 28.69], [-4.77, 6.43, 7.07], [-3.18, 0.01, 8.62], [-4.77, 6.43, 10.18], [-6.36, 5.5, 13.21], [-4.77, -0.92, 14.77], [-6.36, 5.5, 16.32], [-4.77, -0.92, 19.42], [-4.77, 6.42, 20.97], [-4.77, -0.92, 22.53], [-4.77, 6.41, 25.57], [-3.17, 0.01, 27.1], [-4.74, 6.46, 28.64], [-9.53, -1.83, 7.07], [-9.54, 0.01, 8.62], [-9.53, -1.82, 10.18], [0.0, 0.0, 13.21], [-11.12, -0.92, 14.77], [-11.12, -2.75, 16.32], [-11.12, -0.92, 19.42], [-9.53, -1.83, 20.97], [-11.12, -0.92, 22.53], [-9.52, -1.84, 25.55], [-9.53, -0.01, 27.11], [-9.56, -1.85, 28.65], [-11.12, 0.93, 7.07], [-11.12, 2.76, 8.62], [-11.12, 0.93, 10.18], [-1.59, 2.75, 13.21], [-1.59, 4.59, 14.77], [-1.59, 2.75, 16.32], [-1.59, 4.59, 19.42], [-11.12, 0.92, 20.97], [-1.59, 4.59, 22.53], [-11.1, 0.91, 25.55], [-11.11, 2.74, 27.11], [-11.11, 0.91, 28.66], [-1.59, 6.43, 7.07], [-0.0, 0.01, 8.62], [-1.59, 6.43, 10.18], [-3.18, 5.5, 13.21], [-3.18, 7.34, 14.77], [-3.18, 5.5, 16.32], [-3.18, 7.34, 19.42], [-1.59, 6.42, 20.97], [-3.18, 7.34, 22.53], [-1.58, 6.4, 25.55], [-1.59, 8.24, 27.09], [-1.57, 6.42, 28.67], [-2.38, -0.24, 56.17], [-4.21, 1.08, 56.96], [-11.3, -0.91, 53.99], [-5.15, 0.4, 54.78], [-2.31, 7.57, 54.47], [-1.64, 3.68, 55.01], [-3.82, 0.8, 52.6], [-2.56, 3.05, 52.7], [-3.72, 7.21, 52.4], [-9.27, -0.68, 52.39], [-5.19, 0.32, 50.36], [-10.74, -1.04, 50.36], [-1.49, 3.39, 50.36], [-2.29, 7.66, 50.36], [-9.33, -0.64, 48.29], [-3.59, 7.21, 48.23], [-2.79, 3.08, 48.21], [-3.77, 0.74, 48.15], [-10.75, -1.05, 46.07], [-5.18, 0.34, 46.07], [-2.28, 7.52, 46.07], [-1.49, 3.53, 46.07], [-3.77, 0.74, 44.0], [-2.79, 3.08, 43.94], [-3.58, 7.21, 43.92], [-9.33, -0.63, 43.86], [-5.19, 0.32, 41.78], [-10.74, -1.04, 41.79], [-1.49, 3.39, 41.78], [-2.29, 7.66, 41.78], [-9.33, -0.64, 39.71], [-3.59, 7.21, 39.65], [-2.79, 3.08, 39.63], [-3.77, 0.74, 39.57], [-10.75, -1.05, 37.49], [-5.18, 0.34, 37.5], [-2.28, 7.52, 37.5], [-1.49, 3.53, 37.49], [-3.71, 0.73, 35.43], [-2.74, 3.1, 35.27], [-3.39, 7.25, 35.18], [-9.33, -0.55, 35.39], [-12.06, 3.06, 33.74], [-10.6, -1.01, 33.25], [-1.52, 3.35, 33.01], [-2.33, 7.8, 32.88], [-9.12, -0.16, 31.46], [-7.12, -1.62, 30.86], [-8.73, 2.52, 56.17], [-10.57, 3.83, 56.96], [-6.54, 4.6, 53.99], [-11.5, 3.15, 54.78], [-7.08, 2.07, 54.47], [-8.0, 6.43, 55.01], [-10.18, 3.55, 52.6], [-8.92, 5.81, 52.7], [-8.48, 1.71, 52.4], [-4.5, 4.82, 52.39], [-11.54, 3.07, 50.36], [-5.97, 4.47, 50.36], [-7.84, 6.14, 50.36], [-7.05, 2.16, 50.36], [-4.57, 4.87, 48.29], [-8.35, 1.7, 48.23], [-9.14, 5.84, 48.21], [-10.12, 3.49, 48.15], [-5.98, 4.45, 46.07], [-11.53, 3.09, 46.07], [-7.05, 2.01, 46.07], [-7.85, 6.28, 46.07], [-10.13, 3.49, 44.0], [-9.15, 5.83, 43.94], [-8.35, 1.71, 43.92], [-4.56, 4.87, 43.86], [-11.54, 3.07, 41.78], [-5.97, 4.47, 41.79], [-7.84, 6.14, 41.78], [-7.05, 2.16, 41.78], [-4.57, 4.87, 39.71], [-8.35, 1.7, 39.65], [-9.14, 5.84, 39.63], [-10.12, 3.49, 39.57], [-5.98, 4.45, 37.49], [-11.53, 3.09, 37.5], [-7.05, 2.01, 37.5], [-7.85, 6.28, 37.49], [-10.1, 3.46, 35.42], [-9.23, 5.85, 35.38], [-8.18, 1.73, 35.2], [-4.47, 4.93, 35.44], [-5.7, 0.31, 33.81], [-5.9, 4.5, 33.42], [-7.91, 6.09, 33.21], [-7.1, 2.29, 32.93], [-4.66, 5.42, 31.52], [-2.9, 3.79, 30.91]], "largest_force_eV_per_A": 0.061}, "notes_on_the_results": {"warnings": ["Cu₂ZnSiTe₄'s bare levels, and so the dipole, are those of its partly filled plane, and may be far from a real surface's. So may the line-up, where the crystals hardly bond."]}, "run_times": ["structure search with the learned potential PET-MAD and D3 (228 atoms): 285 s on 16 vCPUs (AMD EPYC).", "r²SCAN+rVV10 potentials and edges of a bulk crystal in our DFT code, 2 runs (3 to 8 atoms): 8 to 9 s each on 16 vCPUs (AMD EPYC).", "HSE06 band edges of a bulk crystal in our DFT code, 2 runs (3 to 8 atoms): 17 s each on 16 vCPUs (AMD EPYC).", "r²SCAN+rVV10 relaxation of a slab in our DFT code, 3 runs (96 to 228 atoms): 36 to 736 s each on 16 vCPUs (AMD EPYC, Intel Xeon).", "r²SCAN+rVV10 single point of a slab in our DFT code (228 atoms): 201 s on 60 vCPUs (AMD EPYC).", "r²SCAN+rVV10 single point of a slab in our DFT code, 2 runs (96 to 132 atoms): 87 to 126 s each on 16 vCPUs (AMD EPYC)."]}